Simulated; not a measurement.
{"property": "how strain changes a point defect's energies", "host": "zinc-blende InP", "formula": "InP", "defect": "W on a site of In", "symbol": "W_In", "method": "Plane-wave PAW DFT in our DFT code, in a supercell of 256 sites with one k-point away from Γ, Gaussian smearing of 0.01 eV and no symmetry, at 0 K and without vibrations, dispersion or spin–orbit coupling. Each charge starts from its own lowest site, structure and spin, which a search of many sites, rebonded shapes and random moves had found in r²SCAN and HSE06, without strain. HSE06 relaxed the atoms to 0.005 eV/Å without strain, and to 0.01 at each strain of the series. DD-r²SCAN and r²SCAN each moved the atoms again, without strain. Each method has its own lattice and elastic constants, and its cutoff's middle is 390 eV in HSE06, 450 eV in DD-r²SCAN and 450 eV in r²SCAN. DD-r²SCAN is a dielectric-dependent global hybrid on r²SCAN, whose 10.3% of exact exchange is the inverse of r²SCAN's optical permittivity. Each relaxed cell was searched for lower electronic states, with an open shell's net spin held. A strained one starts from the unstrained structure and magnetic order, so another form may come lower under strain. Dipoles come from the stress less the perfect supercell's, averaged over the defect's own symmetry. Charged formation energies have Kumagai and Oba's correction, with r²SCAN's static permittivity and its slope in the strain. Their dipoles take the band edge's own slope, in place of the program's estimated offset.", "known_error": "Against measurements, and as a share of their mean size, HSE06 missed the volumes of 12 dopants in Si, Ge, GaAs and diamond by 20% on average, the pressure shifts of 16 levels in Si, Ge, GaAs and InP by 19%, and the traceless dipoles of 6 defects in Si and diamond by 26%, with every clear sign right. Most of those levels' shifts are largely the band's own. No other host was checked, and so no oxide or nitride.", "definitions": "Strain and stress are positive in tension. The conventional cell's a lies along x and its b in the plane of x and y, and tensors are listed as xx, yy, zz, yz, xz and xy. The elastic dipole is minus the formation energy's slope in the strain, with the atoms' chemical potentials fixed. The relaxation volume is that energy's slope in the pressure, where 1 Å³ is 6.24 meV/GPa. It's the crystal's change of volume at a fixed number of sites. An atom's listed neighbours are only its nearest, and may leave out bonds that are over about a tenth longer. A charged defect's values depend on where its electrons go, and have the Fermi level tied to the valence band's top unless they name the conduction band. Where a strain splits either edge, dipoles and slopes take its mean, while the series takes the highest valence state and the lowest conduction one. Under biaxial strain the crystal is a film on the named plane with a free face, and under uniaxial stress a bar along the named direction with free sides, both by linear elasticity.", "notes": ["At some strains the program doubted the state or energy of the charge 0 (changed_orbitals)."], "host_crystal": {"space_group": "F-43m"}, "states": [{"charge": 1, "net_spin_μB": 2}, {"charge": 0, "net_spin_μB": 1}], "levels": [{"transition": "(+1/0)"}], "agreement_of_the_methods": "Each of the defect's volumes and slopes has 3 methods. Of the 9 that aren't close to zero, they agree on every sign, and their range is a median 3% of the largest size. They agree on the order of the charges' volumes. A repeat with r²SCAN in VASP gave no value of the relaxation volume of the charge 0. Its run didn't finish.", "run_times": ["HSE06 relaxation and search for lower states of the perfect supercell, in our DFT code (256 atoms): 72 s on one H200.", "HSE06 relaxation and search for lower states, in our DFT code, 2 runs (256 atoms): 80 to 210 s each on one H100.", "HSE06 relaxations and searches for lower states under strain of the perfect supercell, in our DFT code, 3 runs (256 atoms): 112 to 225 s each on one H200.", "HSE06 relaxations and searches for lower states under strain, in our DFT code, 2 runs (256 atoms): 576 to 1,814 s each on one H100.", "DD-r²SCAN relaxation and search for lower states of the perfect supercell, in our DFT code (256 atoms): 83 s on one H200.", "DD-r²SCAN relaxation and search for lower states, in our DFT code, 2 runs (256 atoms): 106 to 333 s each on one H100.", "r²SCAN relaxation and search for lower states of the perfect supercell, in our DFT code (256 atoms): 167 s on 32 vCPUs (AMD EPYC).", "r²SCAN relaxation and search for lower states, in our DFT code, 2 runs (256 atoms): 544 to 1,202 s each on 32 vCPUs (AMD EPYC 9755)."]}